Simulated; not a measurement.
{"material": "Pm-3m TiIr₃(100) on Pnma SrZrO₃(101)", "family": "metals on semiconductors and insulators", "design": {"substrate": "SrZrO3", "film": "TiIr3", "fit": 1}, "method": "One abrupt interface between two stoichiometric slabs in vacuum, at 0 K, with the film strained to the substrate. Indices are on the axes of each space group's standard setting. Each crystal was relaxed beforehand in r²SCAN+rVV10 in VASP. The learned potential PET-MAD ranked its faces and endings, and with D3 chose the arrangement, and but for magnetic metals and some other magnets set the film's thinning and inner displacements and each slab's far face, which DFT holds as they are. r²SCAN+rVV10 in our DFT code (PAW, 480 eV, dipole correction) relaxed up to 6 Å on each side of the interface, and the same atoms of each slab alone, for up to three pairs of endings. The values are those of the pair with the highest work of separation less the cost of its two cuts, which is the potential's less what the bare slabs gain in DFT. Band edges are those of the unstrained bulk crystals in HSE06, plus any spin–orbit shift from r²SCAN in VASP, lined up by the atoms' potentials in each slab's middle, and followed to the interface along any field there.", "check_against_measurements": {"summary": "The barriers were compared with published measurements on 249 pairs, whatever face was measured and with a pair's two barriers related by its measured gap, and were 0.45 eV off for electrons and 0.53 for holes (root mean square), with the largest misses on wide gaps. Their differences between two substrates under one metal beat predicting none, though for electrons only narrowly without the gaps of over 5 eV, but those between two metals on one substrate didn't: they were 0.44 eV off against 0.38, though 70% of those measured at 0.2 eV or more had the right sign. The works were compared with those of 62 pairs, mostly from liquid drops on ceramics or glass and then raised by 28% (the median by which the solid metals' calculated surface energies exceed their liquids' measured surface tensions), and were 0.76 J/m² too high on average, most of all on nitrides, SiC and diamond, and their differences were worse than predicting none (1.04 against 0.54 J/m²). The dipole is unchecked. Where two metals' barriers were calculated to differ by 0.65 eV or more, the measured difference was typically a third of that, so a ranking of metals is the calculation's, and may not hold in real contacts. The 25 electron barriers that were calculated at 0.6 eV or less, with 1.5 eV or more for holes, were 0.5 eV too low on average. About a fifth of the library was added after this comparison: most of its magnets, ordered alloys and semimetals, every crystal of over 24 atoms, and those with Pr, Nd or a noble gas. Eleven electron barriers with those metals, seven of them Cr's, were then 0.77 eV off, or 0.43 without Cr on BN, which was 2.2 eV too low. Three more were stopped unfinished.", "properties": {"electron barrier": {"bar": "missed, with an error in a change of substrate of 0.63 eV, against a bar of 0.40 and 1.31 for predicting no change", "least_change_taken_as_resolved": "0.65 eV"}, "hole barrier": {"bar": "missed, with an error in a change of substrate of 0.80 eV, against a bar of 0.40 and 1.71 for predicting no change", "least_change_taken_as_resolved": "0.8 eV"}}, "failed": {"a barrier's change between two metals on one substrate": "an error of 0.44 eV, against a bar of 0.40 and 0.38 for predicting no change", "work of separation": "an error in a change of 1.04 J/m², against a bar of 0.45 and 0.54 for predicting no change"}}, "known_limit": "Against measurements of liquid metals on crystals with a gap, this method's works of separation did worse than predicting no change. They are those of ideal, clean faces, and can be many times the measured ones, above all on diamond, SiC and nitrides.", "warnings": ["Nothing tests how far the two crystals would react in time, or whether this interface could be grown. Other faces, endings or oxygen contents can give very different values."], "substrate": {"formula": "SrZrO3", "space_group": "Pnma", "lattice_lengths_A": [5.826, 8.203, 5.782], "face": "(101)", "cells_in_the_ending": 1, "outer_planes_before_relaxing": "O₄, Zr₄O at 0.4 Å, O₃ at 0.7 Å, Sr₃O₄ at 2.4 Å", "on_the_relaxed_bare_face": "each element's outermost atom lies at a depth of 0.0 Å for O, 0.4 Å for Zr and 2.1 Å for Sr", "hse06_gap_eV": 5.3, "r2scan_rvv10_gap_without_spin_orbit_coupling_eV": 4.28, "spin_orbit_coupling_included": true, "bare_ionisation_energy_eV": 6.7, "bare_electron_affinity_eV": 1.39}, "film": {"formula": "TiIr3", "space_group": "Pm-3m", "lattice_lengths_A": [3.841, 3.841, 3.841], "face": "(100)", "cells_in_the_ending": 1, "outer_planes_before_relaxing": "TiIr, Ir₂ at 1.9 Å", "on_the_relaxed_bare_face": "each element's outermost atom lies at a depth of 0.0 Å for Ir and 0.1 Å for Ti", "note": "The lattice lengths are the unstrained crystal's, and the bare levels the strained film's.", "bare_work_function_eV": 5.3}, "fit": "5 cells of TiIr₃(100) on 1 of SrZrO₃(101), with [02-1] along [010], in 67.3 Å² and 160 atoms; the film is strained by −4.4% and −4.5% in the plane and +3.5% along its normal", "values": {"electron_barrier_eV": 1.69, "hole_barrier_eV": 3.61, "work_of_separation_J_per_m2": 2.02, "shortest_distance_across_A": 1.98, "interface_dipole_eV": 2.22}, "standard_errors": {}, "definitions": {"electron_barrier_eV": "The substrate's conduction edge less the Fermi level.", "hole_barrier_eV": "The Fermi level less the substrate's valence edge.", "work_of_separation_J_per_m2": "The energy to part the interface into two relaxed slabs, with the film still strained.", "shortest_distance_across_A": "The shortest distance between an atom of the substrate and one of the film.", "interface_dipole_eV": "How far joining raises the film's levels against the substrate's, from where a common vacuum level puts them."}, "search": ["the learned potential PET-MAD, with D3's dispersion, relaxed 32 placings of 4 pairs of endings, and has a work of separation of 2.13 J/m² for this one", "SrZrO₃ ends, before relaxing and in one cell of its face, in O₄, Zr₄O at 0.4 Å, O₃ at 0.7 Å, Sr₃O₄ at 2.4 Å", "TiIr₃ ends, before relaxing and in one cell of its face, in TiIr, Ir₂ at 1.9 Å"], "other_endings": ["in the same DFT with SrZrO₃ ending in Sr₃O₄, Sr at 0.3 Å, O₄ at 1.9 Å, Zr₄O at 2.2 Å, which ranks 0.31 J/m² behind: electron barrier 1.15 eV, hole barrier 4.15 eV, dipole +4.21 eV and work of separation 1.72 J/m², with a bare ionisation energy of 5.25 eV for SrZrO₃ and Ti–O nearest across (its joined cell's furthest atom, of Ti, moved 1.14 Å)", "in the same DFT with TiIr₃ ending in Ir₂, TiIr at 1.9 Å, which ranks 0.31 J/m² behind: electron barrier 2.25 eV, hole barrier 3.06 eV, dipole +1.46 eV and work of separation 1.73 J/m², with a bare work function of 5.10 eV for TiIr₃ and Ir–O nearest across (its joined cell's furthest atom, of O, moved 0.30 Å)"], "bonding": "shortest distance across 1.98 Å (Ti–O, the film's atom first); contacts within 1.17 times their covalent radii and 0.7 Å of both atoms' shortest: Ti–O 5.9 per nm² at 1.98–2.19 Å, Ir–O 3.0 per nm² at 2.09–2.11 Å, Ir–Zr 4.5 per nm² at 2.56–2.98 Å, Ti–Zr 1.5 per nm² at 2.90 Å", "structure": {"cell_A": [[8.203, 0.0, 0.0], [0.0, 8.208, 0.0], [0.0, 0.0, 44.8]], "symbols": "Sr Sr O O O O Sr Sr O O O O Zr Zr Zr Zr O O O O Sr Sr O O O O Sr Sr O O O O Zr Zr Zr Zr O O O O Sr Sr O O O O Sr Sr O O O O Zr Zr Zr Zr O O O O Sr Sr O O O O Sr Sr O O O O Zr Zr Zr Zr O O O O Sr Sr O O O O Sr Sr O O O O Zr Zr Zr Zr O O O O Ir Ir Ti Ir Ir Ir Ti Ir Ir Ir Ti Ir Ir Ir Ti Ir Ir Ir Ti Ir Ir Ir Ti Ir Ir Ir Ti Ir Ir Ir Ti Ir Ir Ir Ti Ir Ir Ir Ti Ir Ir Ir Ti Ir Ir Ir Ti Ir Ir Ir Ti Ir Ir Ir Ti Ir Ir Ir Ti Ir", "substrate_atoms": 100, "positions_from_the_learned_potential_A": [[2.05, 6.1, 7.13], [2.05, 1.56, 7.1], [4.45, 4.13, 7.06], [7.85, 4.14, 7.06], [3.73, 7.87, 7.03], [0.37, 7.87, 7.03], [6.16, 2.25, 7.23], [6.15, 6.01, 7.27], [6.15, 0.19, 8.65], [3.7, 1.92, 8.84], [0.39, 1.92, 8.85], [2.05, 4.44, 8.9], [8.18, 8.08, 9.04], [0.02, 3.98, 9.06], [4.09, 3.98, 9.06], [4.13, 8.08, 9.04], [6.15, 3.54, 9.32], [4.5, 6.03, 9.31], [7.8, 6.03, 9.31], [2.05, 7.77, 9.39], [2.05, 1.84, 11.0], [2.05, 5.9, 11.08], [4.42, 0.17, 11.14], [7.89, 0.17, 11.14], [3.78, 3.71, 11.16], [0.32, 3.71, 11.16], [6.15, 6.19, 11.26], [6.15, 2.03, 11.3], [6.15, 4.23, 12.81], [3.79, 6.06, 12.88], [0.31, 6.06, 12.88], [2.05, 0.28, 12.97], [0.0, 4.01, 13.19], [0.0, 8.11, 13.19], [4.1, 8.11, 13.19], [4.1, 4.01, 13.19], [6.15, 7.74, 13.41], [4.41, 1.96, 13.5], [7.89, 1.96, 13.5], [2.05, 3.79, 13.56], [2.05, 5.98, 15.09], [2.05, 1.82, 15.14], [4.41, 4.34, 15.24], [7.89, 4.34, 15.24], [3.79, 7.82, 15.24], [0.31, 7.82, 15.24], [6.15, 2.13, 15.34], [6.15, 6.18, 15.39], [6.15, 0.16, 16.92], [3.79, 1.99, 16.98], [0.31, 1.99, 16.98], [2.05, 4.41, 17.07], [0.0, 8.15, 17.29], [0.0, 4.04, 17.29], [4.1, 4.04, 17.29], [4.1, 8.15, 17.29], [6.15, 3.67, 17.52], [4.41, 6.1, 17.6], [7.89, 6.1, 17.6], [2.05, 7.93, 17.67], [2.05, 1.9, 19.19], [2.05, 5.96, 19.24], [4.41, 0.26, 19.34], [7.89, 0.26, 19.34], [3.79, 3.75, 19.35], [0.31, 3.75, 19.35], [6.15, 6.26, 19.44], [6.15, 2.11, 19.5], [6.15, 4.29, 21.02], [3.8, 6.13, 21.13], [0.3, 6.12, 21.05], [2.05, 0.34, 21.15], [0.02, 4.09, 21.38], [8.2, 8.17, 21.37], [4.11, 8.18, 21.38], [4.09, 4.08, 21.39], [6.15, 7.81, 21.6], [4.41, 2.03, 21.67], [7.92, 2.02, 21.66], [2.05, 3.86, 21.78], [2.05, 6.07, 23.41], [2.08, 1.86, 23.29], [4.34, 4.33, 23.49], [7.93, 4.42, 23.43], [3.72, 8.01, 23.43], [0.31, 7.81, 23.43], [6.2, 2.24, 23.45], [6.14, 6.21, 23.58], [6.13, 0.24, 24.8], [3.46, 2.06, 25.57], [0.21, 2.02, 24.82], [1.97, 4.7, 25.58], [8.14, 0.04, 25.4], [8.2, 4.01, 25.46], [4.03, 4.13, 25.6], [4.15, 0.05, 25.45], [6.14, 3.55, 25.74], [4.6, 6.23, 25.76], [7.64, 6.1, 25.69], [2.03, 7.75, 25.67], [2.33, 3.37, 37.77], [8.07, 4.19, 37.77], [1.51, 5.01, 35.8], [0.69, 2.55, 35.86], [2.33, 3.37, 33.86], [8.07, 4.19, 33.86], [1.51, 5.0, 31.89], [0.68, 2.55, 31.89], [2.3, 3.36, 29.91], [8.07, 4.21, 29.84], [1.7, 4.97, 27.76], [0.61, 2.57, 27.92], [3.97, 0.08, 37.77], [1.51, 0.9, 37.77], [3.15, 1.73, 35.8], [2.33, 7.47, 35.86], [3.97, 0.08, 33.86], [1.51, 0.91, 33.86], [3.16, 1.73, 31.91], [2.33, 7.47, 31.88], [3.96, 0.07, 29.85], [1.54, 0.92, 29.92], [3.15, 1.86, 27.68], [2.25, 7.6, 27.76], [7.26, 1.72, 37.77], [4.79, 2.55, 37.77], [6.43, 3.37, 35.8], [5.61, 0.91, 35.86], [7.26, 1.73, 33.86], [4.79, 2.55, 33.86], [6.43, 3.38, 31.92], [5.61, 0.88, 31.89], [7.23, 1.76, 29.96], [4.8, 2.5, 29.94], [6.33, 3.29, 27.72], [5.57, 0.81, 27.92], [0.69, 6.65, 37.77], [6.43, 7.47, 37.77], [8.07, 0.08, 35.8], [7.25, 5.83, 35.86], [0.69, 6.65, 33.86], [6.43, 7.47, 33.86], [8.08, 0.08, 31.86], [7.27, 5.83, 31.88], [0.71, 6.63, 29.89], [6.41, 7.44, 29.93], [8.03, 0.14, 28.29], [7.4, 5.9, 27.76], [5.62, 5.01, 37.77], [3.15, 5.83, 37.77], [4.79, 6.65, 35.8], [3.97, 4.19, 35.86], [5.61, 5.01, 33.86], [3.15, 5.83, 33.86], [4.78, 6.64, 31.9], [3.98, 4.2, 31.84], [5.67, 5.02, 29.88], [3.14, 5.87, 29.85], [4.83, 6.48, 27.77], [4.0, 4.14, 28.14]], "relaxed_positions_A": [[2.05, 6.1, 7.13], [2.05, 1.56, 7.1], [4.45, 4.13, 7.06], [7.85, 4.14, 7.06], [3.73, 7.87, 7.03], [0.37, 7.87, 7.03], [6.16, 2.25, 7.23], [6.15, 6.01, 7.27], [6.15, 0.19, 8.65], [3.7, 1.92, 8.84], [0.39, 1.92, 8.85], [2.05, 4.44, 8.9], [8.18, 8.08, 9.04], [0.02, 3.98, 9.06], [4.09, 3.98, 9.06], [4.13, 8.08, 9.04], [6.15, 3.54, 9.32], [4.5, 6.03, 9.31], [7.8, 6.03, 9.31], [2.05, 7.77, 9.39], [2.05, 1.84, 11.0], [2.05, 5.9, 11.08], [4.42, 0.17, 11.14], [7.89, 0.17, 11.14], [3.78, 3.71, 11.16], [0.32, 3.71, 11.16], [6.15, 6.19, 11.26], [6.15, 2.03, 11.3], [6.15, 4.23, 12.81], [3.79, 6.06, 12.88], [0.31, 6.06, 12.88], [2.05, 0.28, 12.97], [0.0, 4.01, 13.19], [0.0, 8.11, 13.19], [4.1, 8.11, 13.19], [4.1, 4.01, 13.19], [6.15, 7.74, 13.41], [4.41, 1.96, 13.5], [7.89, 1.96, 13.5], [2.05, 3.79, 13.56], [2.05, 5.98, 15.09], [2.05, 1.82, 15.14], [4.41, 4.34, 15.24], [7.89, 4.34, 15.24], [3.79, 7.82, 15.24], [0.31, 7.82, 15.24], [6.15, 2.13, 15.34], [6.15, 6.18, 15.39], [6.15, 0.16, 16.92], [3.79, 1.99, 16.98], [0.31, 1.99, 16.98], [2.05, 4.41, 17.07], [0.0, 8.15, 17.29], [0.0, 4.04, 17.29], [4.1, 4.04, 17.29], [4.1, 8.15, 17.29], [6.15, 3.67, 17.52], [4.41, 6.1, 17.6], [7.89, 6.1, 17.6], [2.05, 7.93, 17.67], [2.05, 1.9, 19.19], [2.05, 5.96, 19.24], [4.41, 0.26, 19.34], [7.89, 0.26, 19.34], [3.79, 3.75, 19.35], [0.31, 3.75, 19.35], [6.15, 6.26, 19.44], [6.15, 2.11, 19.5], [6.15, 4.29, 21.02], [3.8, 6.12, 21.13], [0.3, 6.12, 21.04], [2.05, 0.33, 21.14], [0.02, 4.08, 21.38], [8.21, 8.16, 21.38], [4.11, 8.17, 21.38], [4.09, 4.08, 21.4], [6.15, 7.8, 21.59], [4.41, 2.03, 21.67], [7.92, 2.01, 21.65], [2.06, 3.85, 21.77], [2.05, 6.07, 23.44], [2.08, 1.83, 23.27], [4.34, 4.33, 23.52], [7.92, 4.4, 23.44], [3.73, 8.01, 23.43], [0.33, 7.79, 23.43], [6.21, 2.23, 23.45], [6.17, 6.2, 23.58], [6.14, 0.22, 24.8], [3.45, 2.06, 25.6], [0.2, 2.0, 24.78], [1.96, 4.69, 25.62], [8.16, 0.03, 25.43], [8.22, 3.95, 25.47], [4.04, 4.17, 25.63], [4.18, 0.05, 25.44], [6.14, 3.55, 25.78], [4.59, 6.24, 25.79], [7.66, 6.07, 25.68], [2.06, 7.74, 25.66], [2.28, 3.38, 37.89], [8.02, 4.2, 37.89], [1.46, 5.02, 35.93], [0.64, 2.56, 35.98], [2.28, 3.38, 33.99], [8.02, 4.2, 33.98], [1.46, 5.02, 31.95], [0.63, 2.57, 31.98], [2.24, 3.4, 30.0], [8.02, 4.23, 29.88], [1.68, 5.02, 27.76], [0.59, 2.6, 27.99], [3.92, 0.1, 37.89], [1.46, 0.92, 37.89], [3.1, 1.74, 35.93], [2.28, 7.49, 35.98], [3.92, 0.1, 33.99], [1.46, 0.92, 33.98], [3.1, 1.74, 31.97], [2.27, 7.48, 31.98], [3.89, 0.09, 29.95], [1.49, 0.94, 30.0], [3.04, 1.9, 27.59], [2.2, 7.64, 27.77], [7.2, 1.74, 37.89], [4.74, 2.56, 37.89], [6.38, 3.38, 35.93], [5.56, 0.92, 35.98], [7.2, 1.74, 33.99], [4.74, 2.56, 33.98], [6.37, 3.39, 31.97], [5.56, 0.9, 32.0], [7.17, 1.77, 30.02], [4.72, 2.52, 30.04], [6.29, 3.25, 27.73], [5.45, 0.83, 28.02], [0.64, 6.66, 37.89], [6.38, 7.49, 37.89], [8.02, 0.1, 35.93], [7.2, 5.85, 35.98], [0.64, 6.67, 33.99], [6.38, 7.49, 33.98], [8.03, 0.1, 31.94], [7.22, 5.84, 31.98], [0.67, 6.65, 29.95], [6.36, 7.45, 30.0], [7.97, 0.17, 28.31], [7.34, 5.97, 27.75], [5.56, 5.02, 37.89], [3.1, 5.84, 37.89], [4.74, 6.67, 35.93], [3.92, 4.2, 35.98], [5.56, 5.02, 33.99], [3.1, 5.85, 33.98], [4.73, 6.66, 31.96], [3.92, 4.21, 31.97], [5.62, 5.02, 29.96], [3.11, 5.9, 29.91], [4.82, 6.47, 27.78], [3.96, 4.13, 28.19]], "largest_force_eV_per_A": 0.015}, "run_times": ["structure search with the learned potential PET-MAD and D3 (160 atoms): 343 s on 16 vCPUs (AMD EPYC).", "r²SCAN+rVV10 potentials and edges of a bulk crystal in our DFT code (20 atoms): 7 s on 16 vCPUs (AMD EPYC).", "HSE06 band edges of a bulk crystal in our DFT code (20 atoms): 8 s on 60 vCPUs (AMD EPYC).", "r²SCAN+rVV10 relaxation of a slab in our DFT code, 7 runs (60 to 160 atoms): 55 to 856 s each on 16 vCPUs (AMD EPYC, Intel Xeon).", "r²SCAN+rVV10 single point of a slab in our DFT code, 7 runs (60 to 160 atoms): 32 to 573 s each on 16 vCPUs (AMD EPYC, Intel Xeon)."]}